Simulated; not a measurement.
{"subject": "Diffusion of Cu in place of Rh, with one Rh vacancy, along the Σ3 (111)[1-10] symmetric tilt boundary of RhAl (CsCl type)", "series": ["Vacancies, alone or with a guest, diffusing along the Σ3 (111)[1-10] symmetric tilt boundary of RhAl (CsCl type), in which the moving element changes", "Diffusion of Cu in place of Rh, with one Rh vacancy, along grain boundaries of RhAl (CsCl type), in which the boundary changes"], "method": "Plane-wave PAW r²SCAN, at a cutoff of 450 eV, with no spin–orbit coupling, zero-point energy, tunnelling or entropy. The periodic cell has 112 sites and one defect, 8.4 Å from its images. Its size is fixed, as are the atoms at its second boundary, 12.4 Å away. The perfect crystal's cell has 128 sites, and meshes that are about as dense. A learned potential proposed the defect's forms and the hops between them, some of several atoms at once, within about 4.5 Å of the boundary. An optimiser of ours then relaxed on r²SCAN's forces the forms that might be lowest, and the forms and saddles of the lowest routes, aiming at 0.03 eV/Å, on 6 k-points and with a Gaussian smearing of 0.25 eV. Those runs had no spin. Hops in which atoms pass from site to site in a ring round the cell, or that take an antisite about half its width from the rest of the defect, were left out. Each relaxed hop was traced from end to end, in steps that move no atom by more than about 1 Å, so a short one may have no points but its ends and its top. No frequencies were calculated. Each energy is a single point on 39 k-points, with a search for lower electronic states, extrapolated from a smearing of 0.15 eV. There the program solves a few k-points and interpolates to the rest, and the search's trials take a coarser mesh. The other methods are such single points on r²SCAN's deciding structures, on 39 k-points, scaled to their own volume of RhAl: PBEsol (360 eV, lengths × 0.9977) and RPBE (360 eV, lengths × 1.0142). Lengths, charges and moments are r²SCAN's. A route is a chain of hops that carries Cu on without end, at least partly along the named direction, and its migration barrier is its highest point over that defect's lowest form. A guest and its vacancy or extra atom travel together, within about half the cell's width, so routes on which they part are left out. Of the host's atoms only Rh was sent from site to site, so forms and routes with antisites weren't sought, though any that turned up count. They could raise or lower the barrier. Each migration barrier counts from the lowest state in its own cell, so where the boundary binds the mover it can have a higher one than the crystal and still carry more.", "known_errors": "In random cases without a gap, a second search, twice as hard and on another potential, changed the easiest direction's value by 0.03 eV on average (2% of the mean value), and by over 0.1 eV in 4 of 32, and the other direction's by 0.02 eV on average (1% of the mean value), and by over 0.1 eV in 3 of 32. In tests, mostly of metals' grain boundaries, a new search in a cell of about twice the area changed the easiest direction's value by 0.15 eV on average (8% of the mean value), and by over 0.1 eV in 7 of 12, and the other direction's by 0.13 eV on average (6% of the mean value), and by over 0.1 eV in 3 of 11. One ordered boundary or interface at 0 K isn't a real one, which is more disordered and has many routes. ", "lab_check": "Too few measurements could be compared to pass or fail our migration barriers in conducting compounds. The mean error of r²SCAN was 1.56 eV for 3 loosely measured activation energies of guests in films of TiN (205% of their size, with all of ours too high). Such measurements disagree widely, and a film may have open gaps between its grains.", "clean_boundary": {"method": "r²SCAN", "crystal": "CsCl type", "sigma": 3, "disorientation_deg": 60.0, "energy_J_m2": 1.667, "excess_volume_A": 0.4, "work_of_separation_J_m2": 3.26, "roomiest_hole_radius_A": 2.08, "roomiest_hole_radius_in_the_bulk_A": 1.67, "repeat_in_coincidence_cells": 1, "found_by": "A search of 989 trials on interatomic potentials, ranked by the learned PET-MAD, varied the grains' slide, the boundary's number of atoms and its repeat, at the crystal's composition. r²SCAN relaxed the lowest candidates, and this is the lowest of those that ended soundly, or the simplest that ties with it."}, "doubts": ["Some of these results are doubtful; see the notes after them."], "in_the_perfect_crystal": [{"defect": "Cu in place of Rh, with one Rh vacancy", "searched": {"PET-MAD": {"starts": 20, "forms": 4, "paths": 14}, "r²SCAN": {"forms": 4, "paths": 2}}, "forms": [{"form": "A", "Cu": {"neighbours_A": {"Al": [2.56, 2.56, 2.56, 2.56, 2.58, 2.58, 2.58, 2.58], "Rh": [2.88, 2.95, 2.95, 2.95, 2.95]}, "next_atom_beyond_those_A": 4.18, "Voronoi_volume_A3": 13.2, "from_the_nearest_Rh_site_A": 0.05, "Bader_charge_e": -1.22}, "emptiest_Rh_site_before_it_was_emptied": {"neighbours_A": {"Al": [2.58, 2.58, 2.58, 2.58, 2.58, 2.58, 2.58, 2.58], "Rh": [2.98, 2.98, 2.98, 2.98, 2.98, 2.98]}, "next_atom_beyond_those_A": 4.21, "Voronoi_volume_A3": 13.2}, "nearest_atom_to_that_site_now_A": 2.47, "Cu_to_that_A": 3.02, "over_the_lowest_form_eV": {"r²SCAN": 0.0}}, {"form": "B", "Cu": {"neighbours_A": {"Al": [2.57, 2.57, 2.57, 2.57, 2.57, 2.57, 2.6, 2.6], "Rh": [2.94, 2.94, 2.96, 2.96, 3.01, 3.01]}, "next_atom_beyond_those_A": 4.17, "Voronoi_volume_A3": 13.2, "from_the_nearest_Rh_site_A": 0.06, "Bader_charge_e": -0.81}, "emptiest_Rh_site_before_it_was_emptied": {"neighbours_A": {"Al": [2.58, 2.58, 2.58, 2.58, 2.58, 2.58, 2.58, 2.58], "Rh": [2.98, 2.98, 2.98, 2.98, 2.98, 2.98]}, "next_atom_beyond_those_A": 4.21, "Voronoi_volume_A3": 13.2}, "nearest_atom_to_that_site_now_A": 2.46, "Cu_to_that_A": 4.16, "over_the_lowest_form_eV": {"r²SCAN": 0.02}}, {"form": "C", "Cu": {"neighbours_A": {"Al": [2.55, 2.56, 2.56, 2.58, 2.58, 2.58, 2.62, 2.64], "Rh": [2.93, 2.93, 2.93, 3.01, 3.01, 3.01]}, "next_atom_beyond_those_A": 4.16, "Voronoi_volume_A3": 13.2, "from_the_nearest_Rh_site_A": 0.06, "Bader_charge_e": -0.84}, "emptiest_Rh_site_before_it_was_emptied": {"neighbours_A": {"Al": [2.58, 2.58, 2.58, 2.58, 2.58, 2.58, 2.58, 2.58], "Rh": [2.98, 2.98, 2.98, 2.98, 2.98, 2.98]}, "next_atom_beyond_those_A": 4.21, "Voronoi_volume_A3": 13.2}, "nearest_atom_to_that_site_now_A": 2.45, "Cu_to_that_A": 5.09, "over_the_lowest_form_eV": {"r²SCAN": 0.1}}], "main_hops": [{"hop": 1, "between_forms": ["A", "A"], "atoms_that_move_A": [["Cu", 3.07]], "Cu_at_the_top": {"neighbours_A": {"Al": [2.29, 2.29, 2.29, 2.29]}, "next_atom_beyond_those_A": 3.33, "Voronoi_volume_A3": 16.5, "Bader_charge_e": -1.14}, "top_over_its_two_ends_eV": {"r²SCAN": [2.5, 2.5]}, "top_over_the_lowest_form_eV": {"r²SCAN": 2.5}}, {"hop": 2, "between_forms": ["B", "A"], "atoms_that_move_A": [["Rh", 3.03]], "Rh_at_the_top": {"neighbours_A": {"Al": [2.32, 2.32, 2.32, 2.32]}, "next_atom_beyond_those_A": 3.3, "Voronoi_volume_A3": 16.8, "Bader_charge_e": -1.79}, "top_over_its_two_ends_eV": {"r²SCAN": [3.51, 3.54]}, "top_over_the_lowest_form_eV": {"r²SCAN": 3.54}}], "lowest_route_in_any_direction": {"hops_in_a_repeat": 5, "repeat_A": 2.98, "highest_hop": 2, "migration_barrier_eV": {"r²SCAN": 3.54, "PBEsol": 3.48, "RPBE": 3.1}}}], "at_the_boundary": [{"defect": "Cu in place of Rh, with one Rh vacancy", "searched": {"PET-MAD": {"starts": 47, "forms": 32, "paths": 69}, "r²SCAN": {"forms": 6, "paths": 5}}, "forms": [{"form": "A", "Cu": {"height_A": 0.0, "neighbours_A": {"Rh": [2.57, 2.57, 2.57], "Al": [2.65, 2.65, 2.65, 2.65, 2.65, 2.65]}, "next_atom_beyond_those_A": 3.6, "Voronoi_volume_A3": 15.9, "from_the_nearest_Rh_site_A": 1.93}, "emptiest_Rh_site_before_it_was_emptied": {"height_A": 1.93, "neighbours_A": {"Al": [2.53, 2.53, 2.53, 2.55, 2.55, 2.55, 2.55], "Rh": [2.99, 2.99, 2.99, 3.11, 3.11, 3.11]}, "next_atom_beyond_those_A": 3.87, "Voronoi_volume_A3": 14.4}, "nearest_atom_to_that_site_now_A": 1.93, "Cu_to_that_A": 1.93, "over_the_lowest_form_eV": {"r²SCAN": 0.0}}, {"form": "B", "Cu": {"height_A": 2.11, "neighbours_A": {"Al": [2.45, 2.51, 2.51, 2.56, 2.57, 2.57, 2.58], "Rh": [2.55, 2.81, 2.88, 2.89]}, "next_atom_beyond_those_A": 3.33, "Voronoi_volume_A3": 12.9, "from_the_nearest_Rh_site_A": 0.2}, "emptiest_Rh_site_before_it_was_emptied": {"height_A": 0.0, "neighbours_A": {"Al": [2.71, 2.71, 2.72, 2.72, 2.72, 2.72, 2.72, 2.72], "Rh": [3.11, 3.11, 3.11, 3.11, 3.11, 3.11]}, "next_atom_beyond_those_A": 4.21, "Voronoi_volume_A3": 16.2}, "nearest_atom_to_that_site_now_A": 2.05, "Cu_to_that_A": 3.29, "host_atoms_well_off_their_sites": 1, "over_the_lowest_form_eV": {"r²SCAN": 1.89}}], "main_hops": [{"hop": 1, "between_forms": ["B", "A"], "atoms_that_move_A": [["Rh", 2.19], ["Cu", 2.12]], "Cu_at_the_top": {"height_A": 2.07, "neighbours_A": {"Al": [2.48, 2.48, 2.48, 2.52, 2.58, 2.67, 2.68], "Rh": [2.53, 2.77, 2.95, 2.95, 3.2, 3.2]}, "next_atom_beyond_those_A": 3.92, "Voronoi_volume_A3": 13.2}, "top_over_its_two_ends_eV": {"r²SCAN": [0.22, 2.11]}, "top_over_the_lowest_form_eV": {"r²SCAN": 2.11}}, {"hop": 2, "between_forms": ["one that isn't listed", "B"], "atoms_that_move_A": [["Rh", 1.62]], "Rh_at_the_top": {"height_A": 1.04, "neighbours_A": {"Al": [2.46, 2.46, 2.57, 2.68, 2.94, 2.94], "Cu": [2.82], "Rh": [2.94, 2.94]}, "next_atom_beyond_those_A": 3.2, "Voronoi_volume_A3": 16.9}, "top_over_the_lowest_form_eV": {"r²SCAN": 2.12}}], "lowest_route_along_[1-10]": {"hops_in_a_repeat": 10, "repeat_A": {"[1-10]": 2.11, "[11-2]": 3.65}, "highest_hop": 2, "migration_barrier_eV": {"r²SCAN": 2.12, "PBEsol": 2.12, "RPBE": 1.84}}, "lowest_route_along_[11-2]": {"hops_in_a_repeat": 10, "repeat_A": {"[1-10]": 2.11, "[11-2]": 3.65}, "highest_hop": 2, "migration_barrier_eV": {"r²SCAN": 2.12, "PBEsol": 2.12, "RPBE": 1.84}}}], "result": {"in the perfect crystal": {"migration_barrier_eV": {"r²SCAN": 3.54, "PBEsol": 3.48, "RPBE": 3.1}}, "along [1-10]": {"migration_barrier_eV": {"r²SCAN": 2.12, "PBEsol": 2.12, "RPBE": 1.84}}, "along [11-2]": {"migration_barrier_eV": {"r²SCAN": 2.12, "PBEsol": 2.12, "RPBE": 1.84}}, "segregation_energy_eV_negative_if_bound": {"r²SCAN": -0.99, "PBEsol": -1.01, "RPBE": -0.89}, "easiest_top_over_the_lowest_state_in_the_perfect_crystal_eV": {"r²SCAN": 1.14, "PBEsol": 1.11, "RPBE": 0.95}, "easiest_direction_less_the_perfect_crystal_eV": {"r²SCAN": -1.41, "PBEsol": -1.36, "RPBE": -1.27}, "agreement": "The methods agree on the sign. In r²SCAN, PBEsol and RPBE the migration barrier is lower along the boundary. They span 0.14 eV, or 10% of the largest.", "with_the_segregation_energy_counted": {"about": "That difference plus the segregation energy is the change in the activation energy of the flux that this defect carries, while it's dilute and in equilibrium with the perfect crystal. A strongly bound one soon fills its sites, and then gains less. Another defect may carry more.", "easiest_direction_less_the_perfect_crystal_eV": {"r²SCAN": -2.4, "PBEsol": -2.37, "RPBE": -2.16}, "agreement": "The methods agree on the sign. In r²SCAN, PBEsol and RPBE that flux has a lower activation energy along the boundary. They span 0.24 eV, or 10% of the largest."}, "log10_rates": {"about": "The common logarithm of (kT/h) exp(−E/kT), per second, with that migration barrier as E. The prefactor is assumed, and entropies and correlation are left out, so it may be off by a few powers of ten. It's for a defect that is already there.", "at_100_C": {"easiest direction": {"r²SCAN": -15.7, "PBEsol": -15.7, "RPBE": -12.0, "spread": 3.7}, "perfect crystal": {"r²SCAN": -34.9, "PBEsol": -34.1, "RPBE": -29.0, "spread": 5.9}}, "at_400_C": {"easiest direction": {"r²SCAN": -2.7, "PBEsol": -2.7, "RPBE": -0.6, "spread": 2.1}, "perfect crystal": {"r²SCAN": -13.4, "PBEsol": -12.9, "RPBE": -10.1, "spread": 3.3}}}}, "structures": {"of": "Cu in place of Rh, with one Rh vacancy, at the boundary, relaxed in r²SCAN", "cell_A": [[8.4246, 0.0, 0.0], [4.2123, 7.2959, 0.0], [0.0, 0.0, 24.8671]], "boundary_at_z_A": 12.43, "symbols": "Al Al Al Al Al Al Al Al Rh Rh Rh Rh Rh Rh Rh Rh Rh Rh Rh Rh Al Al Al Al Al Al Al Al Al Al Al Al Al Al Al Al Al Al Al Al Al Al Al Al Al Al Al Al Al Al Al Al Al Al Al Al Al Al Al Al Al Al Al Al Al Al Al Al Rh Rh Rh Rh Rh Rh Rh Rh Rh Rh Rh Rh Rh Rh Rh Rh Rh Rh Rh Rh Rh Rh Rh Rh Rh Rh Rh Rh Rh Rh Rh Rh Rh Rh Rh Rh Rh Rh Rh Rh Rh Rh Cu", "lowest_form_A": [[0.0, 0.0, 1.22], [0.0, 0.0, 23.64], [2.11, 3.65, 1.22], [2.11, 3.65, 23.64], [4.21, 0.0, 1.22], [4.21, 0.0, 23.64], [6.32, 3.65, 1.22], [6.32, 3.65, 23.64], [2.11, 1.22, 0.0], [4.21, 2.43, 1.93], [4.21, 2.43, 22.93], [4.21, 4.86, 0.0], [6.32, 6.08, 1.93], [6.32, 6.08, 22.93], [6.32, 1.22, 0.0], [8.43, 2.43, 1.93], [8.43, 2.43, 22.93], [8.43, 4.86, 0.0], [10.53, 6.08, 1.93], [10.53, 6.08, 22.93], [2.11, 1.22, 2.72], [4.21, 2.43, 4.49], [0.0, -0.0, 6.23], [2.11, 1.21, 8.06], [4.17, 2.4, 9.74], [0.07, 0.03, 11.21], [0.07, 0.04, 13.66], [4.17, 2.4, 15.13], [2.11, 1.21, 16.8], [0.0, -0.0, 18.64], [4.21, 2.43, 20.38], [2.11, 1.22, 22.14], [4.21, 4.86, 2.72], [6.32, 6.08, 4.49], [2.11, 3.65, 6.23], [4.21, 4.86, 7.96], [6.32, 6.12, 9.73], [2.11, 3.56, 11.21], [2.11, 3.56, 13.66], [6.32, 6.12, 15.13], [4.21, 4.86, 16.9], [2.11, 3.65, 18.64], [6.32, 6.08, 20.38], [4.21, 4.86, 22.15], [6.32, 1.22, 2.72], [8.43, 2.43, 4.49], [4.21, -0.0, 6.23], [6.32, 1.21, 7.96], [8.47, 2.4, 9.74], [4.14, 0.04, 11.21], [4.14, 0.03, 13.65], [8.46, 2.4, 15.13], [6.32, 1.21, 16.91], [4.21, -0.0, 18.64], [8.43, 2.43, 20.38], [6.32, 1.22, 22.15], [8.42, 4.86, 2.72], [10.53, 6.08, 4.48], [6.32, 3.65, 6.23], [8.43, 4.86, 7.96], [10.53, 6.08, 9.74], [6.32, 3.64, 11.2], [6.32, 3.64, 13.67], [10.53, 6.08, 15.13], [8.43, 4.86, 16.9], [6.32, 3.65, 18.64], [10.53, 6.08, 20.38], [8.42, 4.86, 22.15], [0.0, -0.0, 3.68], [2.11, 1.22, 5.37], [4.2, 2.42, 7.09], [-0.01, -0.01, 8.76], [4.33, 2.5, 12.43], [-0.01, -0.01, 16.1], [4.2, 2.42, 17.78], [2.11, 1.22, 19.49], [0.0, -0.0, 21.19], [2.11, 3.65, 3.68], [4.22, 4.86, 5.36], [6.32, 6.08, 7.09], [2.11, 3.66, 8.76], [4.21, 4.86, 10.5], [6.32, 5.94, 12.43], [4.21, 4.86, 14.37], [2.11, 3.66, 16.1], [6.32, 6.08, 17.78], [4.22, 4.86, 19.51], [2.11, 3.65, 21.19], [4.21, -0.0, 3.68], [6.32, 1.22, 5.36], [8.43, 2.42, 7.09], [4.22, -0.01, 8.76], [6.32, 1.21, 10.5], [8.3, 2.5, 12.43], [6.32, 1.21, 14.37], [4.22, -0.01, 16.1], [8.43, 2.42, 17.78], [6.32, 1.22, 19.51], [4.21, -0.0, 21.19], [6.32, 3.65, 3.68], [8.42, 4.86, 5.36], [10.53, 6.08, 7.04], [6.32, 3.64, 8.75], [8.43, 4.86, 10.5], [10.53, 6.08, 12.43], [8.43, 4.86, 14.37], [6.32, 3.64, 16.11], [10.53, 6.08, 17.83], [8.42, 4.86, 19.51], [6.32, 3.65, 21.19], [2.11, 1.21, 12.43]], "top_of_the_easiest_route_A": [[0.0, 0.0, 1.22], [0.0, 0.0, 23.64], [2.11, 3.65, 1.22], [2.11, 3.65, 23.64], [4.21, 0.0, 1.22], [4.21, 0.0, 23.64], [6.32, 3.65, 1.22], [6.32, 3.65, 23.64], [2.11, 1.22, 0.0], [4.21, 2.43, 1.93], [4.21, 2.43, 22.93], [4.21, 4.86, 0.0], [6.32, 6.08, 1.93], [6.32, 6.08, 22.93], [6.32, 1.22, 0.0], [8.43, 2.43, 1.93], [8.43, 2.43, 22.93], [8.43, 4.86, 0.0], [10.53, 6.08, 1.93], [10.53, 6.08, 22.93], [2.1, 1.21, 2.71], [4.2, 2.42, 4.48], [-0.02, -0.02, 6.22], [2.07, 1.19, 7.97], [4.16, 2.4, 9.72], [-0.12, -0.08, 11.23], [0.12, 0.06, 13.68], [4.2, 2.43, 15.06], [2.13, 1.23, 16.88], [0.02, 0.01, 18.66], [4.23, 2.44, 20.38], [2.11, 1.22, 22.15], [4.21, 4.86, 2.71], [6.3, 6.07, 4.48], [2.08, 3.63, 6.22], [4.17, 4.85, 7.94], [6.25, 6.05, 9.71], [2.0, 3.61, 11.24], [2.12, 3.79, 13.69], [6.35, 6.2, 15.1], [4.25, 4.88, 16.92], [2.13, 3.66, 18.65], [6.33, 6.09, 20.38], [4.22, 4.87, 22.16], [6.31, 1.21, 2.71], [8.41, 2.42, 4.48], [4.19, -0.02, 6.22], [6.29, 1.18, 7.94], [8.37, 2.38, 9.71], [4.13, -0.09, 11.24], [4.34, -0.07, 13.69], [8.55, 2.4, 15.1], [6.35, 1.24, 16.92], [4.23, 0.01, 18.65], [8.44, 2.44, 20.38], [6.32, 1.22, 22.16], [8.42, 4.86, 2.71], [10.52, 6.07, 4.48], [6.3, 3.63, 6.21], [8.4, 4.84, 7.94], [10.49, 6.05, 9.7], [6.27, 3.61, 11.18], [6.38, 3.68, 13.68], [10.59, 6.11, 15.19], [8.45, 4.88, 16.93], [6.34, 3.66, 18.64], [10.54, 6.09, 20.4], [8.43, 4.87, 22.16], [-0.01, -0.01, 3.68], [2.09, 1.2, 5.36], [4.18, 2.41, 7.07], [-0.01, -0.01, 8.76], [2.33, 1.34, 13.47], [0.04, 0.02, 16.15], [4.23, 2.44, 17.79], [2.12, 1.23, 19.51], [0.01, 0.0, 21.19], [2.1, 3.64, 3.68], [4.2, 4.85, 5.36], [6.3, 6.06, 7.08], [2.07, 3.59, 8.78], [4.14, 4.8, 10.45], [6.26, 5.93, 12.36], [4.26, 4.91, 14.42], [2.15, 3.65, 16.12], [6.35, 6.1, 17.79], [4.24, 4.87, 19.51], [2.12, 3.65, 21.19], [4.2, -0.01, 3.68], [6.3, 1.21, 5.36], [8.4, 2.42, 7.08], [4.15, -0.01, 8.78], [6.24, 1.18, 10.45], [8.27, 2.45, 12.37], [6.38, 1.23, 14.41], [4.23, 0.04, 16.12], [8.46, 2.45, 17.79], [6.34, 1.23, 19.51], [4.22, 0.01, 21.19], [6.31, 3.64, 3.67], [8.41, 4.85, 5.35], [10.51, 6.06, 7.06], [6.27, 3.62, 8.73], [8.38, 4.83, 10.44], [10.48, 6.05, 12.41], [8.44, 4.87, 14.44], [6.34, 3.66, 16.11], [10.55, 6.09, 17.83], [8.44, 4.87, 19.52], [6.33, 3.65, 21.19], [2.0, 1.15, 10.68]]}, "notes_on_the_results": {"doubts": ["For Cu in place of Rh, with one Rh vacancy, at the boundary: its route along [1-10] passes a form with an atom on another element's site, and such routes weren't sought systematically.", "For Cu in place of Rh, with one Rh vacancy, at the boundary: its route along [11-2] passes a form with an atom on another element's site, and such routes weren't sought systematically."]}, "run_times": ["search for forms and paths on the learned potential PET-MAD (111 atoms): 545 s on 16 vCPUs (AMD EPYC).", "force constants on the learned potential PET-MAD, from which DFT's optimiser starts, 3 runs (111 atoms): 32 to 93 s each on 8 vCPUs (AMD EPYC, Intel Xeon).", "r²SCAN relaxations of forms, paths and saddles in the DFT code, 3 runs (111 atoms): 25 to 70 s each on one H100.", "search for forms and paths on the learned potential PET-MAD, 6 runs (111 to 127 atoms): 2 to 283 s each on 8 vCPUs (AMD EPYC, Intel Xeon).", "r²SCAN single point, with a search for lower electronic states, in the DFT code, 5 runs (111 to 112 atoms): 531 to 736 s each on 8 vCPUs (AMD EPYC, AMD EPYC 9755, Intel Xeon).", "PBEsol stresses of the perfect crystal, for its lattice, in the DFT code (2 atoms): 10 s on 16 vCPUs (AMD EPYC).", "PBEsol single point, with a search for lower electronic states, in the DFT code, 4 runs (111 to 112 atoms): 327 to 538 s each on 8 vCPUs (AMD EPYC, Intel Xeon, Intel Xeon 6975P-C).", "RPBE stresses of the perfect crystal, for its lattice, in the DFT code (2 atoms): 8 s on 16 vCPUs (AMD EPYC).", "RPBE single point, with a search for lower electronic states, in the DFT code, 4 runs (111 to 112 atoms): 293 to 417 s each on 8 vCPUs (AMD EPYC, AMD EPYC 9755, Intel Xeon).", "r²SCAN relaxations of forms, paths and saddles in the DFT code, 5 runs (127 atoms): 256 to 553 s each on 8 vCPUs (AMD EPYC 9755).", "r²SCAN single point, with a search for lower electronic states, in the DFT code, 5 runs (127 atoms): 31 to 37 s each on one H100.", "PBEsol single point, with a search for lower electronic states, in the DFT code, 3 runs (127 atoms): 18 to 23 s each on one H100.", "RPBE single point, with a search for lower electronic states, in the DFT code, 3 runs (127 atoms): 18 to 32 s each on one H100.", "r²SCAN single point, with a search for lower electronic states, in the DFT code (128 atoms): 207 s on 16 vCPUs (AMD EPYC).", "PBEsol single point, with a search for lower electronic states, in the DFT code (128 atoms): 87 s on 16 vCPUs (AMD EPYC).", "RPBE single point, with a search for lower electronic states, in the DFT code (128 atoms): 80 s on 16 vCPUs (AMD EPYC)."]}